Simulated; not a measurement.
{"series": "Adsorption of H2O2 on monoclinic HfO₂(001)", "what_changes": "how the surface is ended", "about": "These values are gathered from the members' own records, and the series may have further members that aren't given here. A pair of members is compared in the methods that have both. The methods disagree on it if two put it in opposite orders, each by more than any stated margin, and it's otherwise too close to tell if one is within that margin. Signs are counted likewise. A percentage is null where the mean size is within the margin. Agreement between methods doesn't show that they're right.", "quantities": [{"quantity": "adsorption energy, in eV", "methods_and_checks": ["Plane-wave PAW DFT, with one adsorbate in a periodic slab's cell. A learned potential proposed the poses, r²SCAN+rVV10 relaxed the best, and the other functionals took its lowest structure, which they relaxed again on metals and left as it was elsewhere, so another form may be lower in them. Each value is for the lowest structure found in which the adsorbate stays whole, counted from the clean slab and the free adsorbate, and is negative for binding. A member that reacted in every start, or in effect in its lowest structure, is missing. Reactions weren't searched for and no barrier was calculated, so a member with no remark on a lower product may be only metastable too. Members can also differ in their cell, as each one's coverage shows, and unlike surfaces in their slab's thickness and in how fully they're ended."], "members": [{"member": "bare monoclinic HfO₂(001)", "note": "0.9 per nm²; O bonded to the surface's Hf at 2.19 Å, hydrogen-bonded, with 1 Hf–O bond of the slab opened; counted from a metastable form of the clean slab; the search also met a lower product of a reaction, at -3.33 eV in r²SCAN+rVV10", "r²SCAN+rVV10": -1.8, "rev-vdW-DF2": -1.52, "RPBE-D3": -1.25, "HSE06-D3": -1.77, "ωB97M-V": -1.69}, {"member": "fluorinated monoclinic HfO₂(001), with 7.6 bridging F per nm²", "note": "0.9 per nm²; O bonded to the surface's Hf at 2.35 Å, hydrogen-bonded; counted from a metastable form of the clean slab; its class is unchecked against measurements", "r²SCAN+rVV10": -1.55, "rev-vdW-DF2": -1.29, "RPBE-D3": -1.04, "HSE06-D3": -1.29, "ωB97M-V": -1.49}, {"member": "aminated monoclinic HfO₂(001), with 3.8 bridging NH₂ and 3.8 bridging OH per nm²", "note": "0.9 per nm²; O bonded to the surface's Hf at 2.42 Å, hydrogen-bonded; counted from a metastable form of the clean slab; its class is unchecked against measurements", "r²SCAN+rVV10": -1.11, "rev-vdW-DF2": -0.92, "RPBE-D3": -0.74, "HSE06-D3": -0.93, "ωB97M-V": -1.03}, {"member": "hydroxylated monoclinic HfO₂(001), with 7.6 bridging OH per nm²", "note": "0.9 per nm²; O bonded to the surface's Hf at 2.38 Å, hydrogen-bonded; its class is unchecked against measurements", "r²SCAN+rVV10": -1.29, "rev-vdW-DF2": -1.11, "RPBE-D3": -0.92, "HSE06-D3": -1.12, "ωB97M-V": -1.18}], "agreement": {"margin": 0.05, "all methods": {"on_each_member's_sign": {"agree": 4, "disagree": 0}, "on_each_pair's_order": {"agree": 6, "disagree": 0}}, "rev-vdW-DF2 against r²SCAN+rVV10": {"on_each_member's_sign": {"agree": 4, "disagree": 0}, "on_each_pair's_order": {"agree": 6, "disagree": 0}, "mean_difference": 0.228, "mean_absolute_difference_as_percent_of_the_mean_size": 15.8, "mean_absolute_difference_in_changes_between_members_as_percent_of_their_mean_size": 15.9}, "RPBE-D3 against r²SCAN+rVV10": {"on_each_member's_sign": {"agree": 4, "disagree": 0}, "on_each_pair's_order": {"agree": 6, "disagree": 0}, "mean_difference": 0.45, "mean_absolute_difference_as_percent_of_the_mean_size": 31.3, "mean_absolute_difference_in_changes_between_members_as_percent_of_their_mean_size": 29.2}, "HSE06-D3 against r²SCAN+rVV10": {"on_each_member's_sign": {"agree": 4, "disagree": 0}, "on_each_pair's_order": {"agree": 6, "disagree": 0}, "mean_difference": 0.16, "mean_absolute_difference_as_percent_of_the_mean_size": 11.1, "mean_absolute_difference_in_changes_between_members_as_percent_of_their_mean_size": 30.0}, "ωB97M-V against r²SCAN+rVV10": {"on_each_member's_sign": {"agree": 4, "disagree": 0}, "on_each_pair's_order": {"agree": 6, "disagree": 0}, "mean_difference": 0.09, "mean_absolute_difference_as_percent_of_the_mean_size": 6.3, "mean_absolute_difference_in_changes_between_members_as_percent_of_their_mean_size": 7.7}}}]}